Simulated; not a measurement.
{"reaction": "CrO2Cl2 + SiH2Cl2 → CrH(O)2Cl + SiHCl3", "what": "Exchange of ligands in the gas: Cl on Cr changes places with H on the Si of SiH2Cl2.", "about": "One reaction of two uncharged molecules in the gas. The first is a precursor for atomic layer or chemical vapour deposition, a fragment of one or the product of its earlier exchanges, and the other a co-reactant, etchant, by-product or radical that it may meet. Such reactions run where doses overlap, and are only analogues of those on a surface. The reaction was listed by rule, so the same pair may react faster in another way, and its molecules may never have been made. Each is taken as a monomer, though some, such as BH3 and many of Al's, dimerise. Formulas show which atoms are joined, and no multiple bonds.", "method": {"program": "PySCF 2.15.1, in Gaussian basis sets with density fitting. Elements beyond Kr have scalar-relativistic core potentials, and lighter ones no relativity.", "search": "The learned potential OrbMol-v2 searched each molecule's shapes, conformers and spins. It sought the path from random guesses with the bonds half made, and by drawing the free molecules together, and followed each saddle down on both sides. Isomers of one complex are taken to interconvert freely.", "structures": "The lowest few forms of each molecule and the lowest path's saddles were relaxed in ωB97X-D3(BJ), in def2-TZVP with def2-SVP on C and H. So were that path's intermediates, and the reactants' complex and the deepest one where the potential binds them by over 34 kJ/mol, in one whole spin. That functional also gave the harmonic vibrations (by finite differences), the dipoles, the Mayer bond orders and the Hirshfeld charges, whose free atoms are spherical, spin-restricted Hartree–Fock ones.", "energies": "Single points on those structures in def2-TZVPD, with no counterpoise correction. ωB97M-V is the main method, and each molecule has the spin that is lowest in it. Open shells are unrestricted, and so is a singlet saddle, pair's complex or molecule with a partly filled d shell, where ωB97X-D3(BJ) finds that lower. Those states were tested for stability only in that functional, from which the others start. The d⁰ molecules of Cr, Ru and Os were tested too, unless a doubt says otherwise, but are taken as open shells only where all four functionals prefer that by 8 kJ/mol or more, since exact exchange favours it. Other singlet molecules are restricted and untested. r²SCAN has no exact exchange, and usually puts barriers too low. Spin–orbit coupling is left out, but for the levels of free O, OH and halogen atoms, which are from separate first-order PBE0 runs in our DFT code.", "CCSD(T)": "On restricted Hartree–Fock orbitals with a frozen core, in def2-TZVPP, plus MP2's change on going to def2-QZVPP. It isn't extrapolated to a complete basis. Transition metals' outer s and p shells, and the d shells of Ga to Br and In to I, are correlated in these valence bases with no counterpoise correction, which overbinds their saddles and complexes (by up to 26 kJ/mol, or 39%, in a few tests in MP2).", "thermal_terms": "Ideal gases at 1 bar, of rigid rotors with unscaled harmonic vibrations, each in one conformer. The entropy of modes under about 100 cm⁻¹ is damped by Grimme's formula. All the methods share these terms.", "rates": "Transition-state theory from the free reactants over each saddle, with Eckart's tunnelling. That is in series with their meeting, as hard spheres 5 Å across, and with the products' parting, by detailed balance with such a meeting (or for a single product, with its falling apart at kT/h). They're forward rates, in the limit of high pressure, with any complex in a steady state. An error of 10 kJ/mol changes one eightfold at 300 °C. The shared entropies' error can be tenfold too, and isn't in the spread."}, "known_errors": ["Against measurements on small molecules, ωB97M-V missed three of our five marks. Its reaction enthalpies are off by 7 kJ/mol on average (8%) in 27 cases with no transition metal, which passed, and by 20 (24%) in 14 with one, which missed. Its 16 rates of abstraction are off threefold on average, which passed. Its 12 other rates are off twentyfold, and their changes between like cases by 106%, which missed. The worst are its only two of transition metals: Ti(NMe2)4 with NH3 is ten million times too slow, for no known reason, and Fe(CO)4 with H2, which changes spin, 20,000 times too fast. Its 20 activation energies are off by 7 kJ/mol (42%), which missed. In that order CCSD(T), which lacks that Ti case, is off by 6%, 16%, elevenfold, eightfold and 21%. Four more cases have no calculated rate. Nearly all the rates are of silanes and germanes, and none is of Mo, W, Ru, Rh or Ir, nor of an exchange between centres, a silylation, an addition to an oxo or a transfer of O.", "In 47 random cases with a rate, most of them small, a separate search from other random starts gave one over ten times higher in 1 (2%), by 300,000 times, and over ten times lower in 2.", "DFT refines only the potential's lowest saddle for a stage, unless that fails. "], "molecules": {"CrO2Cl2": {"spin": "singlet", "reacting_bonds": ["Cr–Cl 2.11 Å, order 1.05"], "charges_e": ["Cr +0.70"], "dipole_D": 0.34, "symmetry_number": 2}, "SiH2Cl2": {"spin": "singlet", "reacting_bonds": ["Si–H 1.47 Å, order 0.94"], "charges_e": ["Si +0.35"], "dipole_D": 1.23, "symmetry_number": 2}, "CrH(O)2Cl": {"spin": "singlet", "reacting_bonds": ["Cr–H 1.55 Å, order 0.83"], "charges_e": ["Cr +0.69"], "dipole_D": 0.98, "symmetry_number": 1}, "SiHCl3": {"spin": "singlet", "reacting_bonds": ["Si–Cl 2.03 Å, order 1.22"], "charges_e": ["Si +0.35"], "dipole_D": 0.83, "symmetry_number": 3}}, "reaction_enthalpy_at_298_K_kJ_mol": {"ωB97M-V": -21.4, "PW6B95-D3(BJ)": -4.2, "PBE0-D3(BJ)": -3.0, "r²SCAN-D4": 13.5, "CCSD(T)": -9.3, "range": "34.9 kJ/mol, 339% of their mean size", "signs": "differ"}, "of_which_zero_point_kJ_mol": -2.4, "reaction_entropy_at_298_K_J_mol_K": 6.5, "ωB97M-V_reaction_free_energy_at_1_bar_kJ_mol": {"100 °C": -23.8, "200 °C": -24.5, "300 °C": -25.3, "400 °C": -26.0}, "paths": [{"whole_spin": "singlet", "tries": 192, "path": "The lowest found. A lower one may exist.", "stages": [{"saddle_between": "the reactants' complex and the products' complex, by descents in DFT", "imaginary_mode_cm-1": "118i", "enthalpy_over_the_free_reactants_at_298_K_kJ_mol": {"ωB97M-V": 101.8, "PW6B95-D3(BJ)": 94.0, "PBE0-D3(BJ)": 89.9, "r²SCAN-D4": 95.5, "CCSD(T)": 93.8, "range": "11.9 kJ/mol, 13% of their mean size", "signs": "agree"}, "of_which_zero_point_kJ_mol": 2.8, "entropy_at_298_K_J_mol_K": -171.4, "parting": ["Cr–Cl 2.34 Å, order 0.68", "Si–H 1.62 Å, order 0.43"], "forming": ["Cr–H 1.66 Å, order 0.45", "Si–Cl 2.33 Å, order 0.62"], "other_bonds_between_the_two": ["Cr–Si 2.97 Å, order 0.23"], "charge_on_the_first_reactants_atoms_e": -0.03, "structure_Å": "Cr 0.00 0.00 0.00; Cl -2.09 -0.10 -1.03; Cl 0.63 0.94 -1.84; O 0.32 1.03 1.09; O 0.92 -1.22 0.14; Cl -3.19 0.92 1.87; Si -2.62 -0.86 1.11; H -3.68 -1.65 0.47; H -1.00 -0.78 1.07; Cl -2.20 -2.09 2.72"}]}], "rates": {"°C": [100, 200, 300, 400], "log10_rate_constant_cm3_per_molecule_and_s": {"ωB97M-V": [-29.7, -26.6, -24.5, -23.1], "PW6B95-D3(BJ)": [-28.6, -25.7, -23.8, -22.5], "PBE0-D3(BJ)": [-28.0, -25.3, -23.5, -22.2], "r²SCAN-D4": [-28.8, -25.9, -24.0, -22.6], "CCSD(T)": [-28.6, -25.7, -23.8, -22.5], "range": [1.7, 1.3, 1.0, 0.9]}, "ωB97M-V_log10_chance_per_collision": [-20.2, -17.1, -15.1, -13.7], "ωB97M-V_limited_at_300_°C_by": "a saddle", "ωB97M-V_tunnelling_factor_at_the_highest_saddle": [1.0, 1.0, 1.0, 1.0]}, "doubts": ["Some of these results are doubtful; see the notes after them."], "notes_on_the_results": {"doubts": ["In ωB97X-D3(BJ) CrH(O)2Cl has a singlet form at least 148 kJ/mol lower, in which a new H–O bond has formed and a ligand has left the Cr, so it may not last."]}, "run_times": ["search over shapes, conformers and spins, with the learned potential OrbMol-v2, 4 runs (5 atoms): 13 to 19 s each on 4 vCPUs (AMD EPYC, Intel Xeon).", "ωB97X-D3(BJ) relaxations and vibrations, and single points in four functionals, in PySCF, 5 runs (5 atoms): 83 to 1,545 s each on 8 vCPUs (AMD EPYC, Intel Xeon).", "ωB97X-D3(BJ) relaxations and vibrations, and single points in four functionals, in PySCF (5 atoms): 66 s on 4 vCPUs (AMD EPYC).", "search for a reaction's path, with the learned potential OrbMol-v2, 2 runs (10 atoms): 186 to 447 s each on 16 vCPUs (AMD EPYC).", "ωB97X-D3(BJ) saddle search and vibrations, and single points in four functionals, in PySCF (10 atoms): 2,463 s on 16 vCPUs (AMD EPYC).", "CCSD(T) in a triple-zeta basis, and MP2 in that and a quadruple-zeta one, in PySCF (10 atoms): 2,312 s on 16 vCPUs (AMD EPYC).", "CCSD(T) in a triple-zeta basis, and MP2 in that and a quadruple-zeta one, in PySCF, 2 runs (5 atoms): 278 to 375 s each on 8 vCPUs (AMD EPYC).", "CCSD(T) in a triple-zeta basis, and MP2 in that and a quadruple-zeta one, in PySCF, 2 runs (5 atoms): 63 to 143 s each on 4 vCPUs (AMD EPYC)."]}